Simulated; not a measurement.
{"formula": "MgAt2O6", "space_group": "P2_1", "property": "orbital make-up of the electronic states", "method": {"name": "r²SCAN, with Löwdin's projections of the states", "program": "our DFT code", "known_error": "In our tests on 61 crystals, our DFT code and VASP agreed within 0.05 eV on a centre and 1 point on a share nine times in ten, but another choice of orbitals often changes a share by 10 to 60% of itself, and typically moves a centre by 0.1 eV, or by 0.3 for an early metal's d and 0.7 for a metal's p."}, "notes": ["Our DFT code projects the states on free atoms' orbitals, made orthogonal by Löwdin's method, and our own script averages over energy, so counts and shares are approximate.", "A shell's centre is the mean energy of the middle 80% of its filled states, over all its element's atoms, and its marks are the means around their 10% and 90% points. Its count includes its share of the bonds, so a formally empty shell has one too.", "What a shell has below the lowest energy that is counted, as in the 2s bands of N, O and F, is left out, so its count can be short.", "Energies are from the valence-band top, and states are counted down to −12 eV. A shell may have gaps between its marks, so its centre is a mean and needn't be a level. Weight in a distant band can pull a mark far out, and the centre too.", "The shares of the highest filled and the lowest empty state are means over any states that are degenerate with them. Those within 0.3 eV can differ, since a flatter band nearby can outweigh that state.", "The rest of the states lies in shells that aren't named, such as most elements' outer s, or in no orbital, as between the atoms. Most metals' empty p shells aren't projected on, so their neighbours' counts and shares take in part of that weight.", "These states are calculated without spin–orbit coupling, which would split At 6p.", "The remaining notes are on the crystal's structure and ground state.", "Nearly all the compounds of At from which the hull is built are copies of like elements' compounds, so a missing competing phase is likelier than usual.", "Spin–orbit coupling, left out unless a result names it, is strong in At. In our r²SCAN tests it raised four astatides' formation energies by 0.2 eV per At atom, lowered KAtF₄'s by as much, and narrowed the astatides' gaps by up to 0.9 eV.", "The gap in r²SCAN is typically 20 to 30% too narrow, by our tests.", "With spin–orbit coupling a gap in r²SCAN is usually too narrow, so it needn't be nearer the real one than the gap without."], "structure": {"cell": {"a": 5.483, "b": 4.942, "c": 9.386, "beta": 90.29}, "sites": [["Mg", "2a", 0.2353, 0, 0.2451], ["At", "2a", 0.2615, 0.5291, 0.5648], ["At", "2a", 0.2648, 0.0427, 0.8987], ["O", "2a", 0.0331, 0.2362, 0.3864], ["O", "2a", 0.0925, 0.2771, 0.7611], ["O", "2a", 0.1266, 0.2113, 0.068], ["O", "2a", 0.3652, 0.7802, 0.4132], ["O", "2a", 0.4389, 0.7672, 0.0954], ["O", "2a", 0.4572, 0.7291, 0.7069]], "relaxed_in": "r²SCAN", "starting_structure": "a guess, made by putting other elements into another crystal's structure, with its cell estimated from like compounds, by learned potentials and a fit to DFT's volumes"}, "values": {"filled_shells": {"At 6p": {"electrons_per_atom": 2.0, "centre_eV": -4.92, "lower_mark_eV": -6.2, "upper_mark_eV": -2.7}, "O 2p": {"electrons_per_atom": 5.0, "centre_eV": -2.15, "lower_mark_eV": -5.2, "upper_mark_eV": -0.6}}, "shares_within_0.3_eV_of_the_valence_band_top_percent": {"O 2p": 86, "At 6p": 4, "the rest": 10}, "shares_within_0.3_eV_of_the_conduction_band_bottom_percent": {"At 6p": 60, "O 2p": 26, "the rest": 14}, "shares_of_the_highest_filled_state_percent": {"O 2p": 82, "At 6p": 7, "the rest": 12}, "shares_of_the_lowest_empty_state_percent": {"At 6p": 65, "O 2p": 22, "the rest": 13}}, "ground_state": {"method": "r²SCAN", "program": "our DFT code", "energy_above_hull_meV_per_atom": 0, "magnetic_order": "none"}, "run_times": {"this_property": ["Our DFT code, r²SCAN single point with density of states (18 atoms, 75 k-points, 660-point k-mesh for the density of states): 51 s on 16 vCPUs (AMD EPYC)."]}}